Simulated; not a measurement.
{"material": "P6₃/m Si₃N₄(10-10) on P2₁/m HfSe₃(101)", "family": "junctions of semiconductors and insulators", "design": {"substrate": "HfSe3", "film": "Si3N4", "fit": 1}, "method": "One abrupt interface between two stoichiometric slabs in vacuum, at 0 K, with the film strained to the substrate. Indices are on the axes of each space group's standard setting. Each crystal was relaxed beforehand in r²SCAN+rVV10 in VASP. The learned potential PET-MAD ranked its faces and endings, and with D3 chose the arrangement, and but for magnetic metals and some other magnets set the film's thinning and inner displacements and each slab's far face, which DFT holds as they are. r²SCAN+rVV10 in our DFT code (PAW, 480 eV, dipole correction) relaxed up to 6 Å on each side of the interface, and the same atoms of each slab alone, for up to three pairs of endings. The values are those of the pair with the highest work of separation less the cost of its two cuts, which is the potential's less what the bare slabs gain in DFT. Band edges are those of the unstrained bulk crystals in HSE06, plus any spin–orbit shift from r²SCAN in VASP, lined up by the atoms' potentials in each slab's middle, and followed to the interface along any field there.", "check_against_measurements": {"summary": "The valence offsets were compared with published measurements on 103 pairs, whatever face was measured, and the conduction offsets on 40, many of them derived from measured gaps. They were 0.91 and 0.93 eV off (root mean square). Half of the valence offsets were within 0.38 eV, but 19 missed by over 1 eV, and the worst by 3.9 eV. Sorted afterwards, those with a face that is said to be made neutral by a partly filled plane, or with a warning of a field, did no better than predicting no change, and those with a gap of over 6 eV were about 1.2 eV off. The work and the dipole are unchecked. About a fifth of the library was added after this comparison: most of its magnets, ordered alloys and semimetals, every crystal of over 24 atoms, and those with Pr, Nd or a noble gas.", "properties": {"valence offset": {"bar": "missed, with a mean error in a change of 0.92 eV, against a bar of 0.35 and 1.76 for predicting no change", "least_change_taken_as_resolved": "0.95 eV"}, "conduction offset": {"bar": "missed, with a mean error in a change of 0.70 eV, against a bar of 0.35 and 1.42 for predicting no change", "least_change_taken_as_resolved": "0.95 eV"}}}, "warnings": ["Nothing tests how far the two crystals would react in time, or whether this interface could be grown. Other faces, endings or oxygen contents can give very different values."], "caution": "Some of these results are doubtful; see the notes after them.", "substrate": {"formula": "HfSe3", "space_group": "P2_1/m", "lattice_lengths_A": [5.377, 3.723, 9.495], "face": "(101)", "cells_in_the_ending": 1, "outer_planes_before_relaxing": "Se₂, HfSe at 1.4 Å, HfSe at 1.9 Å", "on_the_relaxed_bare_face": "each element's outermost atom lies at a depth of 0.0 Å for Se and 1.5 Å for Hf", "hse06_gap_eV": 0.83, "r2scan_rvv10_gap_without_spin_orbit_coupling_eV": 0.45, "spin_orbit_coupling_included": true, "bare_ionisation_energy_eV": 5.47, "bare_electron_affinity_eV": 4.65}, "film": {"formula": "Si3N4", "space_group": "P6_3/m", "lattice_lengths_A": [7.597, 7.597, 2.903], "face": "(10-10)", "cells_in_the_ending": 1, "outer_planes_before_relaxing": "Si, N₃ at 0.6 Å, Si at 1.1 Å, Si at 1.5 Å", "on_the_relaxed_bare_face": "each element's outermost atom lies at a depth of 0.0 Å for N and 0.1 Å for Si", "note": "The lattice lengths are the unstrained crystal's, and the bare levels the strained film's.", "hse06_gap_eV": 5.79, "r2scan_rvv10_gap_without_spin_orbit_coupling_eV": 4.97, "spin_orbit_coupling_included": false, "bare_ionisation_energy_eV": 7.53, "bare_electron_affinity_eV": 1.74}, "fit": "4 cells of Si₃N₄(10-10) on 2 of HfSe₃(101), with [1-210] along [010], in 85.6 Å² and 248 atoms; the film is strained by −0.9% and −2.0% in the plane and +1.2% along its normal", "values": {"valence_offset_eV": -1.3, "conduction_offset_eV": 3.66, "work_of_separation_J_per_m2": 0.94, "shortest_distance_across_A": 2.29, "interface_dipole_eV": 0.75, "alignment": "straddling (type I), with the lower conduction edge in HfSe₃ and the higher valence edge in HfSe₃"}, "standard_errors": {"valence_offset_eV": 0.07, "conduction_offset_eV": 0.07, "interface_dipole_eV": 0.07}, "definitions": {"valence_offset_eV": "The film's valence edge less the substrate's.", "conduction_offset_eV": "The film's conduction edge less the substrate's.", "work_of_separation_J_per_m2": "The energy to part the interface into two relaxed slabs, with the film still strained.", "shortest_distance_across_A": "The shortest distance between an atom of the substrate and one of the film.", "interface_dipole_eV": "How far joining raises the film's levels against the substrate's, from where a common vacuum level puts them.", "standard_errors": "Rough allowances for tied endings, a field in a slab, charge in r²SCAN's bands or a semimetal's gap on the k-mesh. They aren't statistical, and leave out the method's own error."}, "search": ["the learned potential PET-MAD, with D3's dispersion, relaxed 32 placings of 2 pairs of endings, and has a work of separation of 0.92 J/m² for this one", "HfSe₃ ends, before relaxing and in one cell of its face, in Se₂, HfSe at 1.4 Å, HfSe at 1.9 Å", "Si₃N₄ ends, before relaxing and in one cell of its face, in Si, N₃ at 0.6 Å, Si at 1.1 Å, Si at 1.5 Å"], "other_endings": ["in the same DFT with HfSe₃ ending in Se, HfSe at 1.9 Å (the cut goes through a plane of Se₂, and leaves it partly filled, with Se), which ranks 0.55 J/m² behind: valence offset −1.57 eV, conduction offset +3.40 eV, dipole +0.60 eV and work of separation 0.44 J/m², with a bare ionisation energy of 5.36 eV for HfSe₃ and Si–Se nearest across (its joined cell's furthest atom, of Se, moved 1.74 Å; less sure, for a field in a slab, next to no gap in the joined cell, states deep in a bare slab's gap, a rearranged joined cell and the start of a reaction or of mixing)"], "bonding": "shortest distance across 2.29 Å (Si–Se, the film's atom first); contacts within 1.17 times their covalent radii and 0.7 Å of both atoms' shortest: Si–Se 3.5 per nm² at 2.29–2.52 Å", "structure": {"cell_A": [[7.446, 0.0, 0.0], [0.0, 11.502, 0.0], [0.0, 0.0, 56.0]], "symbols": "Se Se Se Hf Hf Se Se Se Se Se Se Hf Hf Se Se Se Se Se Se Hf Hf Se Se Se Se Se Se Hf Hf Se Se Se Se Se Se Hf Hf Se Se Se Se Se Se Hf Hf Se Se Se Se Se Se Hf Hf Se Se Se Se Se Se Hf Hf Se Se Se Se Se Se Hf Hf Se Se Se Se Se Se Hf Hf Se Se Se Si N N N Si Si N N Si Si N N N Si Si N N N Si Si N N Si Si N N N Si Si N N N Si Si N N Si Si N N N Si Si N N N Si Si N N Si Si N N N Si Si N N N Si Si N N Si Si N N N Si Si N N N Si Si N N Si Si N N N Si Si N N N Si Si N N Si Si N N N Si Si N N N Si Si N N Si Si N N N Si Si N N N Si Si N N Si Si N N N Si Si N N N Si Si N N Si Si N N N Si Si N N N Si Si N N Si Si N N N Si Si N N N Si Si N N Si Si N N N Si", "substrate_atoms": 80, "positions_from_the_learned_potential_A": [[0.93, 5.64, 7.27], [2.79, 8.57, 7.53], [2.79, 0.48, 8.47], [0.93, 9.96, 8.8], [2.79, 6.22, 9.17], [0.93, 4.21, 9.15], [0.93, 7.77, 10.4], [2.8, 10.9, 10.56], [0.93, 2.46, 11.76], [2.79, 5.42, 11.98], [2.79, 9.04, 13.1], [0.93, 7.04, 13.12], [2.79, 3.08, 13.63], [0.93, 1.07, 13.66], [0.93, 4.69, 14.76], [2.79, 7.66, 15.02], [0.93, 10.87, 16.14], [2.79, 2.34, 16.4], [2.79, 5.96, 17.5], [0.93, 3.95, 17.52], [2.79, 11.49, 18.04], [0.93, 9.49, 18.06], [0.93, 1.6, 19.16], [2.79, 4.57, 19.42], [0.93, 7.78, 20.54], [2.79, 10.75, 20.8], [2.79, 2.87, 21.9], [0.93, 0.86, 21.93], [2.79, 8.41, 22.44], [0.93, 6.4, 22.46], [0.94, 10.04, 23.57], [2.79, 1.48, 23.8], [0.91, 4.72, 25.03], [2.76, 7.68, 25.16], [2.81, 11.33, 26.37], [0.97, 9.37, 26.33], [2.7, 5.39, 26.8], [0.77, 3.77, 28.12], [0.84, 7.11, 27.98], [2.96, 9.89, 28.21], [4.66, 5.64, 7.27], [6.52, 8.57, 7.53], [6.51, 0.48, 8.47], [4.65, 9.96, 8.8], [6.51, 6.22, 9.17], [4.65, 4.21, 9.15], [4.65, 7.77, 10.4], [6.52, 10.9, 10.56], [4.65, 2.46, 11.76], [6.52, 5.42, 11.98], [6.52, 9.04, 13.1], [4.65, 7.04, 13.12], [6.52, 3.08, 13.63], [4.65, 1.07, 13.66], [4.65, 4.69, 14.76], [6.52, 7.66, 15.02], [4.65, 10.87, 16.14], [6.52, 2.34, 16.4], [6.52, 5.96, 17.5], [4.65, 3.95, 17.52], [6.52, 11.49, 18.04], [4.65, 9.49, 18.06], [4.65, 1.6, 19.16], [6.52, 4.57, 19.42], [4.65, 7.78, 20.54], [6.52, 10.75, 20.8], [6.52, 2.87, 21.9], [4.65, 0.86, 21.93], [6.52, 8.41, 22.44], [4.65, 6.4, 22.46], [4.66, 10.02, 23.57], [6.52, 1.49, 23.82], [4.59, 4.4, 25.12], [6.56, 7.7, 25.19], [6.53, 11.25, 26.27], [4.62, 9.2, 26.26], [6.47, 5.38, 26.75], [4.54, 3.47, 27.3], [4.63, 6.95, 27.89], [6.71, 10.19, 28.43], [7.18, 11.42, 48.15], [3.73, 1.36, 48.62], [6.55, 1.36, 48.73], [1.37, 11.42, 47.9], [2.36, 1.36, 47.74], [5.08, 1.35, 47.74], [5.68, 11.42, 46.76], [2.83, 1.35, 46.05], [2.9, 11.42, 45.15], [5.87, 11.42, 44.96], [6.72, 1.35, 44.53], [1.58, 11.42, 44.08], [4.32, 11.42, 44.19], [0.77, 1.35, 43.64], [4.05, 11.41, 42.47], [0.55, 1.36, 41.93], [3.26, 1.35, 41.96], [5.6, 11.41, 41.73], [6.41, 1.35, 41.26], [1.91, 1.35, 40.88], [1.96, 11.42, 39.92], [6.58, 1.35, 39.53], [6.63, 11.42, 38.57], [2.12, 11.42, 38.2], [2.94, 1.36, 37.72], [5.29, 11.42, 37.5], [0.54, 11.42, 37.53], [4.49, 1.35, 36.98], [0.32, 11.41, 35.82], [4.27, 1.36, 35.26], [6.98, 1.35, 35.31], [1.87, 11.41, 35.06], [2.69, 1.35, 34.58], [5.64, 1.36, 34.21], [5.71, 11.41, 33.28], [2.82, 1.34, 32.84], [2.97, 11.37, 31.89], [5.65, 11.36, 31.52], [6.49, 1.34, 31.03], [1.46, 11.41, 30.93], [4.19, 11.18, 30.83], [0.67, 1.36, 31.01], [7.18, 2.79, 48.15], [3.73, 4.24, 48.62], [6.55, 4.23, 48.73], [1.37, 2.79, 47.9], [2.36, 4.23, 47.74], [5.08, 4.23, 47.74], [5.68, 2.79, 46.76], [2.83, 4.23, 46.05], [2.9, 2.79, 45.15], [5.87, 2.79, 44.96], [6.72, 4.23, 44.53], [1.58, 2.79, 44.08], [4.32, 2.79, 44.19], [0.77, 4.23, 43.64], [4.05, 2.79, 42.47], [0.55, 4.23, 41.93], [3.26, 4.22, 41.96], [5.6, 2.79, 41.73], [6.41, 4.22, 41.26], [1.91, 4.23, 40.88], [1.96, 2.79, 39.92], [6.58, 4.23, 39.53], [6.63, 2.79, 38.57], [2.12, 2.79, 38.2], [2.94, 4.23, 37.72], [5.29, 2.79, 37.5], [0.54, 2.79, 37.53], [4.49, 4.23, 36.98], [0.32, 2.79, 35.82], [4.28, 4.23, 35.27], [6.98, 4.22, 35.32], [1.87, 2.79, 35.05], [2.7, 4.24, 34.6], [5.66, 4.22, 34.22], [5.71, 2.8, 33.24], [2.86, 4.28, 32.88], [2.97, 2.83, 31.9], [5.65, 2.86, 31.46], [6.56, 4.29, 30.98], [1.43, 2.81, 31.05], [4.16, 2.98, 30.8], [0.71, 4.22, 30.37], [7.18, 5.67, 48.15], [3.73, 7.11, 48.62], [6.55, 7.11, 48.73], [1.37, 5.67, 47.9], [2.36, 7.11, 47.74], [5.08, 7.11, 47.74], [5.68, 5.67, 46.76], [2.83, 7.11, 46.05], [2.9, 5.67, 45.15], [5.87, 5.67, 44.96], [6.72, 7.11, 44.53], [1.58, 5.67, 44.08], [4.32, 5.67, 44.19], [0.77, 7.11, 43.64], [4.05, 5.66, 42.47], [0.55, 7.11, 41.93], [3.26, 7.1, 41.96], [5.6, 5.66, 41.73], [6.41, 7.1, 41.26], [1.91, 7.1, 40.88], [1.96, 5.66, 39.92], [6.58, 7.1, 39.53], [6.63, 5.67, 38.57], [2.12, 5.67, 38.2], [2.94, 7.11, 37.72], [5.29, 5.67, 37.5], [0.54, 5.66, 37.53], [4.49, 7.11, 36.98], [0.32, 5.66, 35.82], [4.26, 7.1, 35.27], [6.98, 7.1, 35.33], [1.89, 5.65, 35.13], [2.65, 7.1, 34.64], [5.64, 7.09, 34.26], [5.75, 5.66, 33.29], [2.57, 7.11, 32.93], [2.88, 5.73, 31.94], [5.85, 5.74, 31.54], [6.77, 7.11, 31.06], [1.6, 5.63, 30.75], [4.28, 6.32, 31.07], [0.84, 7.1, 30.31], [7.18, 8.54, 48.15], [3.73, 9.99, 48.62], [6.55, 9.98, 48.73], [1.37, 8.55, 47.9], [2.36, 9.98, 47.74], [5.08, 9.98, 47.74], [5.68, 8.54, 46.76], [2.83, 9.98, 46.05], [2.9, 8.54, 45.15], [5.87, 8.54, 44.96], [6.72, 9.98, 44.53], [1.58, 8.54, 44.08], [4.32, 8.54, 44.19], [0.77, 9.98, 43.64], [4.05, 8.54, 42.47], [0.55, 9.98, 41.93], [3.26, 9.98, 41.96], [5.6, 8.54, 41.73], [6.41, 9.98, 41.26], [1.91, 9.98, 40.88], [1.96, 8.54, 39.92], [6.58, 9.98, 39.53], [6.63, 8.54, 38.57], [2.12, 8.54, 38.2], [2.94, 9.98, 37.72], [5.29, 8.54, 37.5], [0.54, 8.54, 37.53], [4.49, 9.98, 36.98], [0.32, 8.54, 35.82], [4.27, 9.98, 35.27], [6.98, 9.98, 35.32], [1.89, 8.55, 35.14], [2.69, 9.97, 34.61], [5.65, 9.98, 34.24], [5.72, 8.53, 33.32], [2.81, 9.93, 32.87], [2.88, 8.48, 31.94], [5.84, 8.44, 31.59], [6.59, 9.91, 31.15], [1.61, 8.59, 30.72], [4.28, 7.9, 31.05], [0.67, 9.99, 30.45]], "relaxed_positions_A": [[0.93, 5.64, 7.27], [2.79, 8.57, 7.53], [2.79, 0.48, 8.47], [0.93, 9.96, 8.8], [2.79, 6.22, 9.17], [0.93, 4.21, 9.15], [0.93, 7.77, 10.4], [2.8, 10.9, 10.56], [0.93, 2.46, 11.76], [2.79, 5.42, 11.98], [2.79, 9.04, 13.1], [0.93, 7.04, 13.12], [2.79, 3.08, 13.63], [0.93, 1.07, 13.66], [0.93, 4.69, 14.76], [2.79, 7.66, 15.02], [0.93, 10.87, 16.14], [2.79, 2.34, 16.4], [2.79, 5.96, 17.5], [0.93, 3.95, 17.52], [2.79, 11.49, 18.04], [0.93, 9.49, 18.06], [0.93, 1.6, 19.16], [2.79, 4.57, 19.42], [0.93, 7.78, 20.54], [2.79, 10.75, 20.8], [2.79, 2.87, 21.9], [0.93, 0.86, 21.93], [2.79, 8.41, 22.44], [0.93, 6.4, 22.46], [0.95, 10.04, 23.56], [2.78, 1.49, 23.81], [0.93, 4.73, 25.01], [2.8, 7.69, 25.17], [2.88, 11.33, 26.34], [1.01, 9.38, 26.28], [2.73, 5.39, 26.78], [0.77, 3.74, 28.11], [0.87, 7.09, 27.94], [2.95, 9.89, 28.2], [4.66, 5.64, 7.27], [6.52, 8.57, 7.53], [6.51, 0.48, 8.47], [4.65, 9.96, 8.8], [6.51, 6.22, 9.17], [4.65, 4.21, 9.15], [4.65, 7.77, 10.4], [6.52, 10.9, 10.56], [4.65, 2.46, 11.76], [6.52, 5.42, 11.98], [6.52, 9.04, 13.1], [4.65, 7.04, 13.12], [6.52, 3.08, 13.63], [4.65, 1.07, 13.66], [4.65, 4.69, 14.76], [6.52, 7.66, 15.02], [4.65, 10.87, 16.14], [6.52, 2.34, 16.4], [6.52, 5.96, 17.5], [4.65, 3.95, 17.52], [6.52, 11.49, 18.04], [4.65, 9.49, 18.06], [4.65, 1.6, 19.16], [6.52, 4.57, 19.42], [4.65, 7.78, 20.54], [6.52, 10.75, 20.8], [6.52, 2.87, 21.9], [4.65, 0.86, 21.93], [6.52, 8.41, 22.44], [4.65, 6.4, 22.46], [4.67, 10.02, 23.58], [6.51, 1.46, 23.82], [4.61, 4.47, 25.05], [6.57, 7.72, 25.19], [6.61, 11.35, 26.33], [4.66, 9.23, 26.28], [6.48, 5.38, 26.73], [4.56, 3.43, 27.2], [4.65, 6.93, 27.91], [6.74, 10.04, 28.34], [7.16, 11.42, 48.17], [3.71, 1.36, 48.63], [6.53, 1.35, 48.75], [1.35, 11.42, 47.92], [2.34, 1.35, 47.75], [5.05, 1.35, 47.76], [5.66, 11.42, 46.77], [2.81, 1.35, 46.07], [2.88, 11.42, 45.16], [5.84, 11.42, 44.97], [6.69, 1.35, 44.54], [1.55, 11.42, 44.09], [4.3, 11.42, 44.21], [0.75, 1.35, 43.66], [4.02, 11.41, 42.49], [0.53, 1.35, 41.94], [3.23, 1.35, 41.98], [5.58, 11.41, 41.75], [6.39, 1.35, 41.27], [1.89, 1.35, 40.9], [1.94, 11.41, 39.94], [6.56, 1.35, 39.55], [6.6, 11.42, 38.59], [2.1, 11.42, 38.22], [2.92, 1.35, 37.74], [5.26, 11.42, 37.51], [0.52, 11.41, 37.55], [4.47, 1.35, 37.0], [0.3, 11.41, 35.84], [4.25, 1.36, 35.27], [6.95, 1.35, 35.33], [1.85, 11.41, 35.08], [2.67, 1.35, 34.59], [5.62, 1.36, 34.23], [5.68, 11.41, 33.29], [2.79, 1.34, 32.85], [2.93, 11.37, 31.89], [5.63, 11.36, 31.54], [6.45, 1.34, 31.04], [1.43, 11.42, 30.91], [4.16, 11.15, 30.85], [0.64, 1.37, 31.01], [7.16, 2.79, 48.17], [3.71, 4.24, 48.63], [6.53, 4.23, 48.75], [1.35, 2.79, 47.92], [2.34, 4.23, 47.75], [5.05, 4.23, 47.76], [5.66, 2.79, 46.77], [2.81, 4.23, 46.07], [2.88, 2.79, 45.16], [5.84, 2.79, 44.97], [6.69, 4.23, 44.54], [1.55, 2.79, 44.09], [4.3, 2.79, 44.21], [0.75, 4.23, 43.66], [4.02, 2.78, 42.49], [0.53, 4.23, 41.94], [3.23, 4.22, 41.98], [5.58, 2.79, 41.75], [6.39, 4.22, 41.27], [1.89, 4.23, 40.9], [1.94, 2.79, 39.94], [6.56, 4.23, 39.55], [6.6, 2.79, 38.59], [2.1, 2.79, 38.22], [2.92, 4.23, 37.74], [5.26, 2.79, 37.51], [0.52, 2.79, 37.55], [4.47, 4.23, 37.0], [0.3, 2.78, 35.84], [4.26, 4.23, 35.28], [6.96, 4.22, 35.34], [1.85, 2.79, 35.07], [2.68, 4.24, 34.62], [5.64, 4.21, 34.23], [5.69, 2.79, 33.25], [2.84, 4.28, 32.89], [2.93, 2.84, 31.91], [5.63, 2.86, 31.47], [6.54, 4.28, 30.98], [1.4, 2.81, 31.05], [4.14, 3.01, 30.82], [0.69, 4.21, 30.35], [7.16, 5.67, 48.17], [3.71, 7.11, 48.63], [6.53, 7.11, 48.75], [1.35, 5.67, 47.92], [2.34, 7.11, 47.75], [5.05, 7.1, 47.76], [5.66, 5.67, 46.77], [2.81, 7.1, 46.07], [2.88, 5.67, 45.16], [5.84, 5.67, 44.97], [6.69, 7.1, 44.54], [1.55, 5.67, 44.09], [4.3, 5.67, 44.21], [0.75, 7.1, 43.66], [4.02, 5.66, 42.49], [0.53, 7.11, 41.94], [3.23, 7.1, 41.98], [5.58, 5.66, 41.75], [6.39, 7.1, 41.27], [1.89, 7.1, 40.9], [1.94, 5.66, 39.94], [6.56, 7.1, 39.55], [6.6, 5.66, 38.59], [2.1, 5.67, 38.22], [2.92, 7.11, 37.74], [5.26, 5.67, 37.51], [0.52, 5.66, 37.55], [4.47, 7.1, 37.0], [0.3, 5.66, 35.84], [4.23, 7.09, 35.28], [6.95, 7.1, 35.35], [1.86, 5.65, 35.15], [2.62, 7.1, 34.65], [5.62, 7.08, 34.27], [5.74, 5.66, 33.29], [2.54, 7.11, 32.93], [2.85, 5.73, 31.95], [5.83, 5.74, 31.55], [6.76, 7.11, 31.07], [1.58, 5.63, 30.75], [4.26, 6.33, 31.09], [0.82, 7.09, 30.3], [7.16, 8.54, 48.17], [3.71, 9.99, 48.63], [6.53, 9.98, 48.75], [1.35, 8.54, 47.92], [2.34, 9.98, 47.75], [5.05, 9.98, 47.76], [5.66, 8.54, 46.77], [2.81, 9.98, 46.07], [2.88, 8.54, 45.16], [5.84, 8.54, 44.97], [6.69, 9.98, 44.54], [1.55, 8.54, 44.09], [4.3, 8.54, 44.21], [0.75, 9.98, 43.66], [4.02, 8.54, 42.49], [0.53, 9.98, 41.94], [3.23, 9.97, 41.98], [5.58, 8.54, 41.75], [6.39, 9.97, 41.27], [1.89, 9.98, 40.9], [1.94, 8.54, 39.94], [6.56, 9.98, 39.55], [6.6, 8.54, 38.59], [2.1, 8.54, 38.22], [2.92, 9.98, 37.74], [5.26, 8.54, 37.51], [0.52, 8.54, 37.55], [4.47, 9.98, 37.0], [0.3, 8.54, 35.84], [4.25, 9.98, 35.28], [6.95, 9.98, 35.34], [1.86, 8.55, 35.15], [2.66, 9.97, 34.62], [5.63, 9.98, 34.25], [5.7, 8.52, 33.33], [2.77, 9.93, 32.88], [2.85, 8.49, 31.94], [5.81, 8.44, 31.61], [6.56, 9.92, 31.18], [1.58, 8.59, 30.71], [4.25, 7.89, 31.06], [0.64, 9.99, 30.47]], "largest_force_eV_per_A": 0.063}, "notes_on_the_results": {"warnings": ["The slab of Si₃N₄ carries a field, by which its levels are put 0.45 eV higher at the interface than in its middle. The values are less sure for that.", "Alone, the slab of Si₃N₄ has states deep in its gap, as a face that isn't fully reconstructed does. Its bare levels, the dipole and the work may therefore be far from a real surface's, and so may the line-up where the crystals hardly bond.", "The joined cell has rearranged, moving an atom of Se in HfSe₃ by 1.3 Å, and another search could end elsewhere.", "The crystals have begun to react or mix, and the values include that. These atoms have lost at least half of their shortest bonds to their own crystal, and are bonded to the other: 1 Se of HfSe₃ (from Se to Si)."]}, "run_times": ["structure search with the learned potential PET-MAD and D3 (248 atoms): 1,041 s on 16 vCPUs (AMD EPYC).", "r²SCAN+rVV10 potentials and edges of a bulk crystal in our DFT code, 2 runs (8 to 14 atoms): 6 to 7 s each on 16 vCPUs (AMD EPYC).", "HSE06 band edges of a bulk crystal in our DFT code, 2 runs (8 to 14 atoms): 12 to 15 s each on 16 vCPUs (AMD EPYC).", "r²SCAN+rVV10 relaxation of a slab in our DFT code, 5 runs (80 to 248 atoms): 86 to 816 s each on 16 vCPUs (AMD EPYC, Intel Xeon).", "r²SCAN+rVV10 single point of a slab in our DFT code, 5 runs (80 to 248 atoms): 61 to 509 s each on 16 vCPUs (AMD EPYC, Intel Xeon)."]}